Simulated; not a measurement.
{"material": "Fm-3m Pt(100) on Pbca PdSe₂(001)", "family": "metals on semiconductors and insulators", "design": {"substrate": "PdSe2", "film": "Pt", "fit": 1}, "method": "One abrupt interface between two stoichiometric slabs in vacuum, at 0 K, with the film strained to the substrate. Indices are on the axes of each space group's standard setting. Each crystal was relaxed beforehand in r²SCAN+rVV10 in VASP. The learned potential PET-MAD ranked its faces and endings, and with D3 chose the arrangement, and but for magnetic metals and some other magnets set the film's thinning and inner displacements and each slab's far face, which DFT holds as they are. r²SCAN+rVV10 in our DFT code (PAW, 480 eV, dipole correction) relaxed up to 6 Å on each side of the interface, and the same atoms of each slab alone, for up to three pairs of endings. The values are those of the pair with the highest work of separation less the cost of its two cuts, which is the potential's less what the bare slabs gain in DFT. Band edges are those of the unstrained bulk crystals in HSE06, plus any spin–orbit shift, lined up by the atoms' potentials in each slab's middle, and followed to the interface along any field there. The spin–orbit shifts of PdSe₂ are HSE06's own, on that build. They're how far the whole zone's edges move, against the mean potential, when the coupling is turned on.", "check_against_measurements": {"summary": "The barriers were compared with published measurements on 249 pairs, whatever face was measured and with a pair's two barriers related by its measured gap, and were 0.45 eV off for electrons and 0.53 for holes (root mean square), with the largest misses on wide gaps. Their differences between two substrates under one metal beat predicting none, though for electrons only narrowly without the gaps of over 5 eV, but those between two metals on one substrate didn't: they were 0.44 eV off against 0.38, though 70% of those measured at 0.2 eV or more had the right sign. The works were compared with those of 62 pairs, mostly from liquid drops on ceramics or glass and then raised by 28% (the median by which the solid metals' calculated surface energies exceed their liquids' measured surface tensions), and were 0.76 J/m² too high on average, most of all on nitrides, SiC and diamond, and their differences were worse than predicting none (1.04 against 0.54 J/m²). The dipole is unchecked. Where two metals' barriers were calculated to differ by 0.65 eV or more, the measured difference was typically a third of that, so a ranking of metals is the calculation's, and may not hold in real contacts. The 25 electron barriers that were calculated at 0.6 eV or less, with 1.5 eV or more for holes, were 0.5 eV too low on average. About a fifth of the library was added after this comparison: most of its magnets, ordered alloys and semimetals, every crystal of over 24 atoms, and those with Pr, Nd or a noble gas. Eleven electron barriers with those metals, seven of them Cr's, were then 0.77 eV off, or 0.43 without Cr on BN, which was 2.2 eV too low. Three more were stopped unfinished.", "properties": {"electron barrier": {"bar": "missed, with an error in a change of substrate of 0.63 eV, against a bar of 0.40 and 1.31 for predicting no change", "least_change_taken_as_resolved": "0.65 eV"}, "hole barrier": {"bar": "missed, with an error in a change of substrate of 0.80 eV, against a bar of 0.40 and 1.71 for predicting no change", "least_change_taken_as_resolved": "0.8 eV"}}, "failed": {"a barrier's change between two metals on one substrate": "an error of 0.44 eV, against a bar of 0.40 and 0.38 for predicting no change", "work of separation": "an error in a change of 1.04 J/m², against a bar of 0.45 and 0.54 for predicting no change"}}, "known_limit": "Against measurements of liquid metals on crystals with a gap, this method's works of separation did worse than predicting no change. They are those of ideal, clean faces, and can be many times the measured ones, above all on diamond, SiC and nitrides.", "warnings": ["Nothing tests how far the two crystals would react in time, or whether this interface could be grown. Other faces, endings or oxygen contents can give very different values."], "caution": "Some of these results are doubtful; see the notes after them.", "substrate": {"formula": "PdSe2", "space_group": "Pbca", "lattice_lengths_A": [5.777, 5.901, 7.745], "face": "(001)", "cells_in_the_ending": 1, "outer_planes_before_relaxing": "Se₂, Pd₂ at 0.7 Å, Se₂ at 1.4 Å", "on_the_relaxed_bare_face": "each element's outermost atom lies at a depth of 0.0 Å for Se and 0.8 Å for Pd", "hse06_gap_eV": 0.6, "r2scan_rvv10_gap_without_spin_orbit_coupling_eV": 0.07, "spin_orbit_coupling_included": true, "bare_ionisation_energy_eV": 5.09, "bare_electron_affinity_eV": 4.49}, "film": {"formula": "Pt", "space_group": "Fm-3m", "lattice_lengths_A": [3.935, 3.935, 3.935], "face": "(100)", "cells_in_the_ending": 1, "outer_planes_before_relaxing": "Pt, Pt at 2.0 Å", "note": "The lattice lengths are the unstrained crystal's, and the bare levels the strained film's.", "bare_work_function_eV": 5.84}, "fit": "9 cells of Pt(100) on 2 of PdSe₂(001), with [01-1] along [110], in 68.2 Å² and 126 atoms; the film is strained by +0.0% and −2.1% in the plane and +1.8% along its normal", "values": {"electron_barrier_eV": 0.26, "hole_barrier_eV": 0.34, "work_of_separation_J_per_m2": 1.77, "shortest_distance_across_A": 2.36, "interface_dipole_eV": 1.09}, "standard_errors": {"electron_barrier_eV": 0.2, "hole_barrier_eV": 0.2, "interface_dipole_eV": 0.2}, "definitions": {"electron_barrier_eV": "The substrate's conduction edge less the Fermi level.", "hole_barrier_eV": "The Fermi level less the substrate's valence edge.", "work_of_separation_J_per_m2": "The energy to part the interface into two relaxed slabs, with the film still strained.", "shortest_distance_across_A": "The shortest distance between an atom of the substrate and one of the film.", "interface_dipole_eV": "How far joining raises the film's levels against the substrate's, from where a common vacuum level puts them.", "standard_errors": "Rough allowances for tied endings, a field in a slab, charge in r²SCAN's bands or a semimetal's gap on the k-mesh. They aren't statistical, and leave out the method's own error."}, "search": ["the learned potential PET-MAD, with D3's dispersion, relaxed 32 placings, and has a work of separation of 1.85 J/m² for this one", "PdSe₂ ends, before relaxing and in one cell of its face, in Se₂, Pd₂ at 0.7 Å, Se₂ at 1.4 Å"], "other_endings": [], "bonding": "shortest distance across 2.36 Å (Pt–Se, the film's atom first); contacts within 1.17 times their covalent radii and 0.7 Å of both atoms' shortest: Pt–Se 10.3 per nm² at 2.36–2.69 Å, Pt–Pd 5.9 per nm² at 2.75–3.05 Å", "structure": {"cell_A": [[5.777, 5.901, 0.0], [-5.777, 5.901, 0.0], [0.0, 0.0, 46.08]], "symbols": "Se Se Pd Pd Se Se Se Se Pd Pd Se Se Se Se Pd Pd Se Se Se Se Pd Pd Se Se Se Se Pd Pd Se Se Se Se Pd Pd Se Se Se Se Pd Pd Se Se Se Se Pd Pd Se Se Se Se Pd Pd Se Se Se Se Pd Pd Se Se Se Se Pd Pd Se Se Se Se Pd Pd Se Se Pt Pt Pt Pt Pt Pt Pt Pt Pt Pt Pt Pt Pt Pt Pt Pt Pt Pt Pt Pt Pt Pt Pt Pt Pt Pt Pt Pt Pt Pt Pt Pt Pt Pt Pt Pt Pt Pt Pt Pt Pt Pt Pt Pt Pt Pt Pt Pt Pt Pt Pt Pt Pt Pt", "substrate_atoms": 72, "positions_from_the_learned_potential_A": [[-0.63, 11.13, 6.72], [-2.25, 8.18, 6.72], [-2.86, 5.94, 7.51], [-0.02, 2.99, 7.51], [0.64, 0.72, 8.17], [2.25, 3.67, 8.17], [-2.25, 6.59, 10.53], [-0.64, 9.54, 10.53], [0.0, 0.0, 11.24], [2.89, 2.95, 11.24], [2.24, 5.2, 11.96], [0.65, 2.25, 11.96], [-0.65, 11.1, 14.39], [-2.24, 8.15, 14.39], [-2.89, 5.9, 15.11], [0.0, 2.95, 15.11], [0.65, 0.7, 15.83], [2.24, 3.65, 15.83], [-2.24, 6.6, 18.26], [-0.65, 9.55, 18.26], [0.0, 0.0, 18.98], [2.89, 2.95, 18.98], [2.24, 5.2, 19.71], [0.65, 2.25, 19.71], [-0.65, 11.1, 22.13], [-2.24, 8.15, 22.13], [-2.89, 5.9, 22.86], [0.0, 2.95, 22.86], [0.64, 0.68, 23.56], [2.25, 3.64, 23.56], [-2.23, 6.4, 25.76], [-0.58, 9.33, 25.95], [0.04, 11.53, 26.8], [-2.78, 8.56, 26.71], [2.17, 4.88, 27.17], [0.75, 1.99, 27.47], [-0.63, 5.23, 6.72], [3.53, 8.18, 6.72], [2.92, 5.94, 7.51], [-0.02, 8.89, 7.51], [0.64, 6.62, 8.17], [-3.52, 3.67, 8.17], [3.53, 6.59, 10.53], [-0.64, 3.64, 10.53], [0.0, 5.9, 11.24], [2.89, 8.85, 11.24], [-3.53, 5.2, 11.96], [0.65, 8.15, 11.96], [-0.65, 5.2, 14.39], [3.53, 8.15, 14.39], [2.89, 5.9, 15.11], [0.0, 8.85, 15.11], [0.65, 6.6, 15.83], [-3.53, 3.65, 15.83], [3.53, 6.6, 18.26], [-0.65, 3.65, 18.26], [0.0, 5.9, 18.98], [2.89, 8.85, 18.98], [-3.53, 5.2, 19.71], [0.65, 8.15, 19.71], [-0.65, 5.2, 22.13], [3.53, 8.15, 22.13], [2.89, 5.9, 22.86], [0.0, 8.85, 22.86], [0.65, 6.6, 23.55], [-3.54, 3.64, 23.55], [3.67, 6.36, 25.93], [-0.66, 3.42, 25.66], [-0.07, 5.62, 26.56], [3.07, 8.54, 26.76], [-3.43, 4.88, 27.38], [0.72, 7.86, 27.37], [-0.25, 9.11, 39.36], [-2.17, 9.11, 37.41], [-0.25, 9.11, 35.42], [-2.17, 9.12, 33.44], [-0.26, 9.12, 31.43], [-2.17, 9.15, 29.46], [-4.1, 5.17, 39.36], [-0.25, 11.07, 37.41], [-4.1, 5.17, 35.42], [-0.25, 11.08, 33.44], [-4.09, 5.15, 31.44], [-0.28, 11.09, 29.49], [-2.17, 7.14, 39.36], [-4.1, 7.14, 37.41], [-2.17, 7.14, 35.42], [-4.1, 7.14, 33.44], [-2.15, 7.15, 31.45], [-4.05, 7.13, 29.56], [1.68, 7.14, 39.36], [-0.25, 7.14, 37.41], [1.68, 7.14, 35.42], [-0.24, 7.14, 33.42], [1.66, 7.15, 31.42], [-0.37, 7.16, 29.38], [-2.17, 3.2, 39.36], [1.68, 9.11, 37.41], [-2.17, 3.21, 35.42], [1.68, 9.11, 33.42], [-2.17, 3.21, 31.38], [1.65, 9.12, 29.37], [-0.25, 5.17, 39.36], [-2.17, 5.17, 37.41], [-0.25, 5.17, 35.42], [-2.16, 5.16, 33.4], [-0.27, 5.16, 31.33], [-2.14, 5.19, 29.36], [3.6, 5.17, 39.36], [1.68, 5.17, 37.41], [3.6, 5.17, 35.42], [1.67, 5.18, 33.41], [3.6, 5.2, 31.44], [1.66, 5.24, 29.44], [-0.25, 1.24, 39.36], [3.6, 7.14, 37.41], [-0.25, 1.24, 35.42], [3.59, 7.15, 33.43], [-0.26, 1.26, 31.46], [3.63, 7.17, 29.44], [1.68, 3.2, 39.36], [-0.25, 3.2, 37.41], [1.68, 3.21, 35.42], [-0.25, 3.21, 33.42], [1.67, 3.23, 31.45], [-0.28, 3.22, 29.32]], "relaxed_positions_A": [[-0.63, 11.13, 6.72], [-2.25, 8.18, 6.72], [-2.86, 5.94, 7.51], [-0.02, 2.99, 7.51], [0.64, 0.72, 8.17], [2.25, 3.67, 8.17], [-2.25, 6.59, 10.53], [-0.64, 9.54, 10.53], [0.0, 0.0, 11.24], [2.89, 2.95, 11.24], [2.24, 5.2, 11.96], [0.65, 2.25, 11.96], [-0.65, 11.1, 14.39], [-2.24, 8.15, 14.39], [-2.89, 5.9, 15.11], [0.0, 2.95, 15.11], [0.65, 0.7, 15.83], [2.24, 3.65, 15.83], [-2.24, 6.6, 18.26], [-0.65, 9.55, 18.26], [0.0, 0.0, 18.98], [2.89, 2.95, 18.98], [2.24, 5.2, 19.71], [0.65, 2.25, 19.71], [-0.65, 11.1, 22.13], [-2.24, 8.15, 22.13], [-2.89, 5.9, 22.86], [0.0, 2.95, 22.86], [0.65, 0.69, 23.57], [2.25, 3.64, 23.57], [-2.28, 6.42, 25.71], [-0.63, 9.36, 25.89], [0.01, 11.51, 26.82], [-2.82, 8.58, 26.69], [2.12, 4.9, 27.12], [0.7, 2.0, 27.44], [-0.63, 5.23, 6.72], [3.53, 8.18, 6.72], [2.92, 5.94, 7.51], [-0.02, 8.89, 7.51], [0.64, 6.62, 8.17], [-3.52, 3.67, 8.17], [3.53, 6.59, 10.53], [-0.64, 3.64, 10.53], [0.0, 5.9, 11.24], [2.89, 8.85, 11.24], [-3.53, 5.2, 11.96], [0.65, 8.15, 11.96], [-0.65, 5.2, 14.39], [3.53, 8.15, 14.39], [2.89, 5.9, 15.11], [0.0, 8.85, 15.11], [0.65, 6.6, 15.83], [-3.53, 3.65, 15.83], [3.53, 6.6, 18.26], [-0.65, 3.65, 18.26], [0.0, 5.9, 18.98], [2.89, 8.85, 18.98], [-3.53, 5.2, 19.71], [0.65, 8.15, 19.71], [-0.65, 5.2, 22.13], [3.53, 8.15, 22.13], [2.89, 5.9, 22.86], [0.0, 8.85, 22.86], [0.65, 6.59, 23.56], [-3.54, 3.64, 23.56], [3.66, 6.36, 25.87], [-0.75, 3.42, 25.62], [-0.08, 5.63, 26.42], [3.01, 8.5, 26.76], [-3.45, 4.84, 27.42], [0.65, 7.81, 27.29], [-0.22, 9.13, 39.39], [-2.15, 9.13, 37.45], [-0.22, 9.13, 35.45], [-2.15, 9.12, 33.48], [-0.22, 9.13, 31.5], [-2.15, 9.13, 29.47], [-4.08, 5.19, 39.39], [-0.22, 11.09, 37.45], [-4.08, 5.2, 35.45], [-0.22, 11.1, 33.49], [-4.08, 5.18, 31.48], [-0.29, 11.1, 29.53], [-2.15, 7.16, 39.39], [-4.08, 7.16, 37.45], [-2.15, 7.16, 35.45], [-4.07, 7.16, 33.47], [-2.12, 7.16, 31.49], [-4.06, 7.16, 29.54], [1.7, 7.16, 39.39], [-0.22, 7.16, 37.45], [1.7, 7.16, 35.45], [-0.22, 7.15, 33.46], [1.69, 7.17, 31.44], [-0.3, 7.18, 29.4], [-2.15, 3.23, 39.39], [1.7, 9.13, 37.45], [-2.15, 3.23, 35.45], [1.71, 9.13, 33.47], [-2.14, 3.24, 31.43], [1.67, 9.18, 29.37], [-0.22, 5.19, 39.39], [-2.15, 5.19, 37.45], [-0.22, 5.2, 35.45], [-2.14, 5.19, 33.44], [-0.23, 5.18, 31.36], [-2.12, 5.24, 29.38], [3.63, 5.19, 39.39], [1.7, 5.19, 37.45], [3.63, 5.2, 35.45], [1.68, 5.2, 33.47], [3.61, 5.21, 31.51], [1.75, 5.22, 29.42], [-0.22, 1.26, 39.39], [3.63, 7.16, 37.45], [-0.22, 1.26, 35.45], [3.61, 7.17, 33.47], [-0.25, 1.28, 31.5], [3.63, 7.19, 29.44], [1.7, 3.23, 39.39], [-0.22, 3.23, 37.45], [1.7, 3.23, 35.45], [-0.23, 3.24, 33.46], [1.68, 3.25, 31.49], [-0.27, 3.24, 29.31]], "largest_force_eV_per_A": 0.028}, "notes_on_the_results": {"warnings": ["The Fermi level has reached r²SCAN's own valence band, whose carriers hold it back, so the barriers are less sure. The edges are read just behind the relaxed atoms.", "The comparison with measurements had no search of the whole zone, and took every spin–orbit shift from r²SCAN, so it doesn't test how the edges of PdSe₂ are found here."]}, "run_times": ["structure search with the learned potential PET-MAD and D3 (126 atoms): 140 s on 16 vCPUs (AMD EPYC).", "r²SCAN+rVV10 potentials and edges of a bulk crystal in our DFT code (12 atoms): 7 s on 16 vCPUs (AMD EPYC).", "HSE06 band edges of a bulk crystal in our DFT code (12 atoms): 19 s on 16 vCPUs (AMD EPYC).", "r²SCAN+rVV10 relaxation of a slab in our DFT code, 3 runs (54 to 126 atoms): 79 to 293 s each on 16 vCPUs (AMD EPYC, Intel Xeon).", "r²SCAN+rVV10 single point of a slab in our DFT code, 3 runs (54 to 126 atoms): 83 to 868 s each on 16 vCPUs (Intel Xeon).", "HSE06 band edges of PdSe₂, at listed points and over the zone, in our DFT code (12 atoms): 21 s on 16 vCPUs (AMD EPYC).", "HSE06 band edges of PdSe₂ over the zone, without and with spin–orbit coupling, each started from r²SCAN, in our DFT code (12 atoms): 339 s on 16 vCPUs (Intel Xeon)."]}